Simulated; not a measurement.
{"formula": "Ta10Ge6B", "space_group": "P-31m", "property": "plasma frequency and Fermi velocity", "method": {"name": "r²SCAN", "program": "The DFT code and BoltzTraP2 26.3.1", "known_error": "In our tests on 28 metals, its plasma frequencies missed the measured ones by 13% in the median and were mostly too high, most of all in the magnets Fe and FeSn, at 1.7 and 2.6 times the measured."}, "notes": ["BoltzTraP2 interpolated the bands from 666 irreducible k-points. The sums over the Fermi surface are at 300 K, without spin–orbit coupling. The plasma frequency is Drude's, unscreened. All electrons are taken to have one mean free path λ, which isn't calculated. Correlations that make electrons heavier are left out."], "structure": {"cell": {"a": 7.65, "c": 5.299}, "sites": [["Ta", "2c", "1/3", "2/3", 0], ["Ta", "2d", "1/3", "2/3", 0.5], ["Ta", "6k", 0.242, 0, 0.251], ["Ge", "6k", 0.3973, 0, 0.7465], ["B", "1a", 0, 0, 0]], "relaxed_in": "r²SCAN", "starting_structure": "a guess, made by putting other elements into another crystal's structure, and relaxing or resizing it with learned potentials"}, "values": {"plasma_frequency_eV": 3.15, "rms_fermi_velocity_1e5_m_per_s": 3.92, "resistivity_times_mean_free_path_1e-16_ohm_m2": 21.0, "lowest_plasma_frequency_eV": 3.03, "highest_plasma_frequency_eV": 3.2, "resistivity_times_mean_free_path_along_best_axis_1e-16_ohm_m2": 20.3, "resistivity_times_mean_free_path_along_worst_axis_1e-16_ohm_m2": 22.7}, "ground_state": {"method": "r²SCAN", "program": "dft", "energy_above_hull_meV_per_atom": 0, "magnetic_order": "none"}, "notes_on_the_results": {"notes": ["The plasma frequency is 3.20 eV in the ab plane and 3.03 along c, with a root mean square of 3.15. On their own k-mesh, these sums have 0.39 states per eV and atom at the Fermi level.", "The resistivity times λ is 20.3 × 10⁻¹⁶ Ω m² in the ab plane and 22.7 along c, with a harmonic mean of 21.0."]}, "run_times": {"this_property": ["r²SCAN single point with band energies, 7 runs (17 atoms, 200 k-points): from 11 s (bands at 44 k-points) to 42 s (bands at 666 k-points) on 16 vCPUs (AMD EPYC), summing to 3.1 min.", "BoltzTraP2, band interpolation and Boltzmann transport, 4 runs (17 atoms): from 4 s (7 bands, 44 irreducible k-points) to 5 s (8 bands, 666 irreducible k-points) on 4 vCPUs (AMD EPYC), summing to 18 s.", "Together these used 50 vCPU-minutes."]}}